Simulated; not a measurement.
{"material": "I4/mcm Zr₂Ni(110) on C2/m Ga₄GeO₈(20-1)", "family": "metals on semiconductors and insulators", "design": {"substrate": "Ga4GeO8", "film": "Zr2Ni", "fit": 1}, "method": "One abrupt interface between two stoichiometric slabs in vacuum, at 0 K, with the film strained to the substrate. Indices are on the axes of each space group's standard setting. Each crystal was relaxed beforehand in r²SCAN+rVV10 in VASP. The learned potential PET-MAD ranked its faces and endings, and with D3 chose the arrangement, and but for magnetic metals and some other magnets set the film's thinning and inner displacements and each slab's far face, which DFT holds as they are. r²SCAN+rVV10 in our DFT code (PAW, 480 eV, dipole correction) relaxed up to 6 Å on each side of the interface, and the same atoms of each slab alone, for up to three pairs of endings. The values are those of the pair with the highest work of separation less the cost of its two cuts, which is the potential's less what the bare slabs gain in DFT. Band edges are those of the unstrained bulk crystals in HSE06, plus any spin–orbit shift from r²SCAN in VASP, lined up by the atoms' potentials in each slab's middle, and followed to the interface along any field there.", "check_against_measurements": {"summary": "The barriers were compared with published measurements on 249 pairs, whatever face was measured and with a pair's two barriers related by its measured gap, and were 0.45 eV off for electrons and 0.53 for holes (root mean square), with the largest misses on wide gaps. Their differences between two substrates under one metal beat predicting none, though for electrons only narrowly without the gaps of over 5 eV, but those between two metals on one substrate didn't: they were 0.44 eV off against 0.38, though 70% of those measured at 0.2 eV or more had the right sign. The works were compared with those of 62 pairs, mostly from liquid drops on ceramics or glass and then raised by 28% (the median by which the solid metals' calculated surface energies exceed their liquids' measured surface tensions), and were 0.76 J/m² too high on average, most of all on nitrides, SiC and diamond, and their differences were worse than predicting none (1.04 against 0.54 J/m²). The dipole is unchecked. Where two metals' barriers were calculated to differ by 0.65 eV or more, the measured difference was typically a third of that, so a ranking of metals is the calculation's, and may not hold in real contacts. The 25 electron barriers that were calculated at 0.6 eV or less, with 1.5 eV or more for holes, were 0.5 eV too low on average. About a fifth of the library was added after this comparison: most of its magnets, ordered alloys and semimetals, every crystal of over 24 atoms, and those with Pr, Nd or a noble gas. Eleven electron barriers with those metals, seven of them Cr's, were then 0.77 eV off, or 0.43 without Cr on BN, which was 2.2 eV too low. Three more were stopped unfinished.", "properties": {"electron barrier": {"bar": "missed, with an error in a change of substrate of 0.63 eV, against a bar of 0.40 and 1.31 for predicting no change", "least_change_taken_as_resolved": "0.65 eV"}, "hole barrier": {"bar": "missed, with an error in a change of substrate of 0.80 eV, against a bar of 0.40 and 1.71 for predicting no change", "least_change_taken_as_resolved": "0.8 eV"}}, "failed": {"a barrier's change between two metals on one substrate": "an error of 0.44 eV, against a bar of 0.40 and 0.38 for predicting no change", "work of separation": "an error in a change of 1.04 J/m², against a bar of 0.45 and 0.54 for predicting no change"}}, "known_limit": "Against measurements of liquid metals on crystals with a gap, this method's works of separation did worse than predicting no change. They are those of ideal, clean faces, and can be many times the measured ones, above all on diamond, SiC and nitrides. Our DFT code often warns that a k-mesh, which is shifted off Γ, lacks the crystal's symmetry. For 107 bulk crystals with that warning, the HSE06 gaps were within 0.1 eV of VASP's. Its effect on the slabs is untested.", "warnings": ["Nothing tests how far the two crystals would react in time, or whether this interface could be grown. Other faces, endings or oxygen contents can give very different values."], "substrate": {"formula": "Ga4GeO8", "space_group": "C2/m", "lattice_lengths_A": [12.183, 3.007, 9.402], "face": "(20-1)", "cells_in_the_ending": 1, "outer_planes_before_relaxing": "O, Ga at 1.0 Å, GaO₂ at 2.2 Å, O at 2.6 Å", "on_the_relaxed_bare_face": "each element's outermost atom lies at a depth of 0.0 Å for O, 0.9 Å for Ga and 3.1 Å for Ge", "hse06_gap_eV": 4.25, "r2scan_rvv10_gap_without_spin_orbit_coupling_eV": 3.02, "spin_orbit_coupling_included": true, "bare_ionisation_energy_eV": 10.05, "bare_electron_affinity_eV": 5.8}, "film": {"formula": "Zr2Ni", "space_group": "I4/mcm", "lattice_lengths_A": [6.451, 6.451, 5.235], "face": "(110)", "cells_in_the_ending": 1, "outer_planes_before_relaxing": "Zr₂, Zr at 1.5 Å, Ni₂ at 2.3 Å", "on_the_relaxed_bare_face": "each element's outermost atom lies at a depth of 0.0 Å for Zr and 2.2 Å for Ni", "note": "The lattice lengths are the unstrained crystal's, and the bare levels the strained film's.", "bare_work_function_eV": 3.46}, "fit": "3 cells of Zr₂Ni(110) on 3 of Ga₄GeO₈(20-1), with [1-1-3] along [132], in 69.6 Å² and 171 atoms; the film is strained by −1.1% and −1.7% in the plane and +1.8% along its normal", "values": {"electron_barrier_eV": 0.49, "hole_barrier_eV": 3.76, "work_of_separation_J_per_m2": 1.8, "shortest_distance_across_A": 2.23, "interface_dipole_eV": -2.83}, "standard_errors": {}, "definitions": {"electron_barrier_eV": "The substrate's conduction edge less the Fermi level.", "hole_barrier_eV": "The Fermi level less the substrate's valence edge.", "work_of_separation_J_per_m2": "The energy to part the interface into two relaxed slabs, with the film still strained.", "shortest_distance_across_A": "The shortest distance between an atom of the substrate and one of the film.", "interface_dipole_eV": "How far joining raises the film's levels against the substrate's, from where a common vacuum level puts them."}, "search": ["the learned potential PET-MAD, with D3's dispersion, relaxed 32 placings of 2 pairs of endings, and has a work of separation of 1.72 J/m² for this one", "Ga₄GeO₈ ends, before relaxing and in one cell of its face, in O, Ga at 1.0 Å, GaO₂ at 2.2 Å, O at 2.6 Å", "Zr₂Ni ends, before relaxing and in one cell of its face, in Zr₂, Zr at 1.5 Å, Ni₂ at 2.3 Å"], "other_endings": ["in the same DFT with Zr₂Ni ending in Zr, Ni₂ at 0.8 Å, Zr at 1.6 Å, which ranks 0.79 J/m² behind: electron barrier −0.35 eV, hole barrier 4.60 eV, dipole −1.86 eV and work of separation 1.00 J/m², with a bare work function of 3.59 eV for Zr₂Ni and Zr–O nearest across (its joined cell's furthest atom, of O, moved 0.31 Å; less sure, for charge in r²SCAN's own bands and a negative barrier)"], "bonding": "shortest distance across 2.23 Å (Zr–O, the film's atom first); contacts within 1.17 times their covalent radii and 0.7 Å of both atoms' shortest: Zr–O 10.1 per nm² at 2.23–2.68 Å, Zr–Ga 5.7 per nm² at 2.94–3.06 Å", "structure": {"cell_A": [[-4.511, -7.718, 0.0], [4.511, -7.718, 0.0], [0.0, 0.0, 46.08]], "symbols": "O Ga O O Ga O Ge O Ga O O Ga O O Ga O O Ga O Ge O Ga O O Ga O O Ga O O Ga O Ge O Ga O O Ga O O Ga O O Ga O Ge O Ga O O Ga O O Ga O O Ga O Ge O Ga O O Ga O O Ga O O Ga O Ge O Ga O O Ga O O Ga O O Ga O Ge O Ga O O Ga O O Ga O O Ga O Ge O Ga O O Ga O O Ga O O Ga O Ge O Ga O O Ga O Zr Ni Ni Zr Zr Zr Zr Ni Ni Zr Zr Zr Zr Ni Ni Zr Zr Zr Zr Ni Ni Zr Zr Zr Zr Ni Ni Zr Zr Zr Zr Ni Ni Zr Zr Zr Zr Ni Ni Zr Zr Zr Zr Ni Ni Zr Zr Zr Zr Ni Ni Zr Zr Zr", "substrate_atoms": 117, "positions_from_the_learned_potential_A": [[-1.5, -6.62, 6.97], [0.0, -6.8, 7.85], [3.0, -8.34, 9.0], [-0.0, -5.35, 9.2], [-1.51, -4.06, 9.42], [-0.0, -2.87, 9.32], [-0.0, -1.13, 10.06], [-1.51, -7.18, 10.89], [-0.0, -6.05, 11.15], [-1.5, -4.61, 11.29], [3.01, -9.4, 11.22], [-1.5, -3.09, 12.4], [0.0, -6.18, 13.09], [0.0, -3.14, 13.42], [-1.5, -6.27, 14.11], [0.0, -0.1, 15.13], [-1.5, -4.78, 15.25], [0.0, -3.41, 15.35], [3.01, -9.98, 15.67], [3.01, -8.25, 16.29], [0.0, -6.53, 16.91], [-1.5, -5.38, 17.23], [0.0, -4.01, 17.33], [-0.0, -0.98, 17.45], [-0.0, -2.52, 18.46], [-1.5, -5.65, 19.16], [-1.5, -2.61, 19.49], [0.0, -5.8, 20.11], [-0.04, -7.21, 21.32], [-0.03, -4.3, 21.28], [-1.5, -2.86, 21.36], [0.02, -1.74, 21.83], [-1.51, -7.72, 22.48], [-1.52, -6.03, 23.31], [0.03, -4.9, 23.13], [-1.47, -3.57, 23.37], [3.02, -8.14, 23.57], [3.13, -9.79, 24.36], [0.06, -1.89, 25.56], [1.5, -6.62, 6.97], [3.01, -6.8, 7.85], [-3.01, -8.34, 9.0], [3.01, -5.35, 9.2], [1.5, -4.06, 9.42], [-1.51, -10.58, 9.32], [-1.51, -8.85, 10.06], [1.5, -7.18, 10.89], [3.0, -6.05, 11.15], [1.5, -4.61, 11.29], [-3.01, -9.4, 11.22], [1.5, -3.09, 12.4], [3.01, -6.18, 13.09], [-1.5, -10.86, 13.42], [1.5, -6.27, 14.11], [-1.5, -7.81, 15.13], [1.5, -4.78, 15.25], [-1.5, -11.13, 15.35], [-3.01, -9.98, 15.67], [-3.01, -8.25, 16.29], [3.01, -6.53, 16.91], [1.5, -5.38, 17.23], [-1.5, -11.73, 17.33], [-1.5, -8.69, 17.45], [-1.5, -10.24, 18.46], [1.5, -5.65, 19.16], [1.5, -2.61, 19.49], [3.01, -5.67, 20.19], [3.01, -7.23, 21.25], [-1.48, -11.88, 21.23], [1.55, -2.94, 21.38], [-1.52, -9.44, 21.88], [1.5, -7.73, 22.4], [1.5, -6.07, 23.16], [2.99, -5.27, 24.21], [1.41, -3.59, 23.35], [-3.02, -8.13, 23.61], [-3.03, -9.82, 24.31], [-1.59, -9.82, 25.49], [-0.0, -14.33, 6.97], [-3.01, -6.8, 7.85], [-0.0, -8.34, 9.0], [-3.01, -5.35, 9.2], [-0.0, -11.78, 9.42], [1.5, -10.58, 9.32], [1.5, -8.85, 10.06], [-0.0, -14.9, 10.89], [-3.01, -6.05, 11.15], [0.0, -12.32, 11.29], [-0.0, -9.4, 11.22], [0.0, -10.81, 12.4], [-3.01, -6.18, 13.09], [1.5, -10.86, 13.42], [0.0, -13.99, 14.11], [1.5, -7.81, 15.13], [0.0, -12.5, 15.25], [1.5, -11.13, 15.35], [-0.0, -9.98, 15.67], [-0.0, -8.25, 16.29], [-3.01, -6.53, 16.91], [0.0, -13.1, 17.23], [1.5, -11.73, 17.33], [1.5, -8.69, 17.45], [1.5, -10.24, 18.46], [0.0, -13.36, 19.16], [0.0, -10.33, 19.49], [-3.01, -5.74, 20.14], [-3.0, -7.18, 21.32], [1.52, -11.99, 21.33], [-0.04, -10.61, 21.43], [1.5, -9.45, 21.79], [-0.01, -15.4, 22.38], [-0.03, -13.73, 23.18], [1.45, -12.55, 23.18], [0.13, -11.18, 23.49], [0.02, -8.16, 23.63], [0.08, -9.72, 24.6], [1.71, -9.76, 25.56], [0.14, -1.02, 39.11], [2.39, -10.02, 38.45], [2.39, -7.45, 38.45], [0.13, -3.59, 37.58], [3.17, -8.74, 36.16], [-2.9, -8.74, 36.15], [0.14, -3.59, 34.62], [2.39, -7.45, 33.79], [2.39, -10.02, 33.79], [0.14, -1.02, 32.98], [-1.35, -3.58, 31.45], [1.62, -3.59, 31.45], [0.14, -1.05, 29.93], [2.37, -10.03, 29.08], [2.35, -7.42, 29.15], [0.14, -3.63, 28.03], [3.13, -8.63, 27.08], [-2.84, -8.68, 27.04], [0.14, -11.31, 39.11], [2.39, -4.87, 38.45], [-2.12, -10.02, 38.45], [0.13, -13.88, 37.58], [-1.34, -11.31, 36.16], [1.61, -11.31, 36.15], [0.14, -13.88, 34.62], [-2.12, -10.02, 33.79], [2.39, -4.88, 33.79], [0.14, -11.31, 32.98], [3.17, -6.17, 31.48], [-2.9, -6.16, 31.48], [0.11, -11.35, 29.95], [2.35, -4.89, 29.12], [-2.11, -10.04, 29.07], [0.17, -13.92, 28.27], [-1.32, -11.54, 26.87], [1.54, -11.41, 27.01], [0.14, -6.16, 39.11], [-2.12, -7.45, 38.45], [-2.12, -4.88, 38.45], [0.13, -8.74, 37.58], [-1.34, -6.16, 36.16], [1.61, -6.16, 36.15], [0.14, -8.73, 34.62], [-2.12, -4.88, 33.79], [-2.12, -7.45, 33.79], [0.14, -6.16, 32.98], [-1.35, -8.74, 31.45], [1.61, -8.74, 31.44], [0.13, -6.1, 29.9], [-2.09, -7.43, 29.14], [-2.09, -4.88, 29.12], [0.11, -8.68, 28.35], [-1.3, -6.13, 26.74], [1.49, -6.13, 26.77]], "relaxed_positions_A": [[-1.5, -6.62, 6.97], [0.0, -6.8, 7.85], [3.0, -8.34, 9.0], [-0.0, -5.35, 9.2], [-1.51, -4.06, 9.42], [-0.0, -2.87, 9.32], [-0.0, -1.13, 10.06], [-1.51, -7.18, 10.89], [-0.0, -6.05, 11.15], [-1.5, -4.61, 11.29], [3.01, -9.4, 11.22], [-1.5, -3.09, 12.4], [0.0, -6.18, 13.09], [0.0, -3.14, 13.42], [-1.5, -6.27, 14.11], [0.0, -0.1, 15.13], [-1.5, -4.78, 15.25], [0.0, -3.41, 15.35], [3.01, -9.98, 15.67], [3.01, -8.25, 16.29], [0.0, -6.53, 16.91], [-1.5, -5.38, 17.23], [0.0, -4.01, 17.33], [0.0, -0.98, 17.45], [0.0, -2.52, 18.46], [-1.5, -5.65, 19.16], [-1.5, -2.61, 19.49], [-0.0, -5.77, 20.12], [0.0, -7.16, 21.34], [-0.0, -4.29, 21.26], [-1.54, -2.89, 21.39], [0.0, -1.7, 21.78], [-1.5, -7.7, 22.45], [-1.47, -6.07, 23.36], [0.0, -4.88, 23.11], [-1.43, -3.56, 23.31], [3.04, -8.14, 23.61], [3.09, -9.82, 24.3], [0.01, -1.94, 25.58], [1.5, -6.62, 6.97], [3.01, -6.8, 7.85], [-3.01, -8.34, 9.0], [3.01, -5.35, 9.2], [1.5, -4.06, 9.42], [-1.51, -10.58, 9.32], [-1.51, -8.85, 10.06], [1.5, -7.18, 10.89], [3.0, -6.05, 11.15], [1.5, -4.61, 11.29], [-3.01, -9.4, 11.22], [1.5, -3.09, 12.4], [3.01, -6.18, 13.09], [-1.5, -10.86, 13.42], [1.5, -6.27, 14.11], [-1.5, -7.81, 15.13], [1.5, -4.78, 15.25], [-1.5, -11.13, 15.35], [-3.01, -9.98, 15.67], [-3.01, -8.25, 16.29], [3.01, -6.53, 16.91], [1.5, -5.38, 17.23], [-1.5, -11.73, 17.33], [-1.5, -8.69, 17.45], [-1.5, -10.24, 18.46], [1.5, -5.65, 19.16], [1.5, -2.61, 19.49], [3.01, -5.66, 20.2], [2.99, -7.16, 21.31], [-1.51, -11.88, 21.22], [1.55, -2.89, 21.38], [-1.5, -9.41, 21.83], [1.51, -7.7, 22.45], [1.48, -6.07, 23.35], [3.05, -5.03, 24.07], [1.43, -3.57, 23.31], [-3.03, -8.14, 23.61], [-3.07, -9.82, 24.29], [-1.63, -9.73, 25.46], [-0.0, -14.33, 6.97], [-3.01, -6.8, 7.85], [-0.0, -8.34, 9.0], [-3.01, -5.35, 9.2], [-0.0, -11.78, 9.42], [1.5, -10.58, 9.32], [1.5, -8.85, 10.06], [-0.0, -14.9, 10.89], [-3.01, -6.05, 11.15], [0.0, -12.32, 11.29], [-0.0, -9.4, 11.22], [0.0, -10.81, 12.4], [-3.01, -6.18, 13.09], [1.5, -10.86, 13.42], [0.0, -13.99, 14.11], [1.5, -7.81, 15.13], [0.0, -12.5, 15.25], [1.5, -11.13, 15.35], [0.0, -9.98, 15.67], [0.0, -8.25, 16.29], [-3.01, -6.53, 16.91], [0.0, -13.1, 17.23], [1.5, -11.73, 17.33], [1.5, -8.69, 17.45], [1.5, -10.24, 18.46], [0.0, -13.36, 19.16], [0.0, -10.33, 19.49], [-3.01, -5.66, 20.2], [-2.98, -7.17, 21.31], [1.51, -11.88, 21.22], [0.0, -10.69, 21.49], [1.5, -9.41, 21.83], [0.0, -15.36, 22.4], [0.0, -13.71, 23.2], [1.46, -12.74, 24.08], [0.01, -11.22, 23.48], [0.01, -8.16, 23.61], [0.01, -9.72, 24.51], [1.65, -9.71, 25.47], [0.05, -1.0, 38.94], [2.3, -10.01, 38.28], [2.3, -7.44, 38.28], [0.04, -3.58, 37.41], [3.08, -8.72, 35.99], [-2.99, -8.73, 35.99], [0.05, -3.58, 34.45], [2.31, -7.44, 33.62], [2.31, -10.01, 33.62], [0.05, -1.01, 32.81], [-1.45, -3.6, 31.28], [1.54, -3.6, 31.28], [0.04, -1.05, 29.77], [2.32, -10.03, 28.92], [2.23, -7.41, 29.01], [0.02, -3.61, 27.68], [2.98, -8.56, 26.95], [-2.92, -8.58, 26.95], [0.05, -11.29, 38.94], [2.3, -4.86, 38.28], [-2.21, -10.01, 38.28], [0.04, -13.87, 37.41], [-1.43, -11.3, 35.99], [1.53, -11.3, 35.99], [0.05, -13.87, 34.45], [-2.2, -10.01, 33.62], [2.31, -4.87, 33.62], [0.05, -11.3, 32.81], [3.1, -6.14, 31.32], [-2.99, -6.14, 31.32], [0.04, -11.33, 29.81], [2.25, -4.87, 28.97], [-2.24, -10.03, 28.92], [0.04, -13.88, 28.16], [-1.41, -11.5, 26.79], [1.44, -11.49, 26.8], [0.05, -6.15, 38.94], [-2.21, -7.43, 38.28], [-2.21, -4.87, 38.28], [0.04, -8.73, 37.41], [-1.43, -6.15, 35.99], [1.53, -6.15, 35.99], [0.05, -8.72, 34.45], [-2.2, -4.87, 33.62], [-2.2, -7.44, 33.62], [0.05, -6.15, 32.81], [-1.45, -8.73, 31.28], [1.55, -8.73, 31.28], [0.04, -6.07, 29.7], [-2.16, -7.41, 29.0], [-2.17, -4.87, 28.96], [0.03, -8.66, 28.2], [-1.37, -6.08, 26.4], [1.39, -6.08, 26.41]], "largest_force_eV_per_A": 0.067}, "run_times": ["structure search with the learned potential PET-MAD and D3 (171 atoms): 591 s on 16 vCPUs (AMD EPYC).", "r²SCAN+rVV10 potentials and edges of a bulk crystal in our DFT code (13 atoms): 10 s on 16 vCPUs (Intel Xeon).", "HSE06 band edges of a bulk crystal in our DFT code (13 atoms): 13 s on 16 vCPUs (Intel Xeon).", "r²SCAN+rVV10 relaxation of a slab in our DFT code, 5 runs (54 to 171 atoms): 72 to 1,257 s each on 16 vCPUs (Intel Xeon).", "r²SCAN+rVV10 single point of a slab in our DFT code, 5 runs (54 to 171 atoms): 100 to 529 s each on 16 vCPUs (Intel Xeon)."]}